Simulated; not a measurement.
{"formula": "FrIn4Br5", "space_group": "C2/m", "property": "orbital make-up of the electronic states", "method": {"name": "r²SCAN+rVV10, with Löwdin's projections of the states", "program": "our DFT code", "known_error": "In our tests on 61 crystals, our DFT code and VASP agreed within 0.05 eV on a centre and 1 point on a share nine times in ten, but another choice of orbitals often changes a share by 10 to 60% of itself, and typically moves a centre by 0.1 eV, or by 0.3 for an early metal's d and 0.7 for a metal's p."}, "notes": ["Our DFT code projects the states on free atoms' orbitals, made orthogonal by Löwdin's method, and our own script averages over energy, so counts and shares are approximate.", "A shell's centre is the mean energy of the middle 80% of its filled states, over all its element's atoms, and its marks are the means around their 10% and 90% points. Its count includes its share of the bonds, so a formally empty shell has one too.", "Energies are from the valence-band top, and states are counted down to −17 eV. A shell may have gaps between its marks, so its centre is a mean and needn't be a level. Weight in a distant band can pull a mark far out, and the centre too.", "The shares of the highest filled and the lowest empty state are means over any states that are degenerate with them. Those within 0.3 eV can differ, since a flatter band nearby can outweigh that state.", "The rest of the states lies in shells that aren't named, such as most elements' outer s, or in no orbital, as between the atoms. Most metals' empty p shells aren't projected on, so their neighbours' counts and shares take in part of that weight.", "These states are calculated without spin–orbit coupling, which would split Br 4p and In 5p.", "The remaining notes are on the crystal's structure and ground state.", "Nearly all the compounds of Fr from which the hull is built are copies of like elements' compounds, so a missing competing phase is likelier than usual.", "The gap of a halide in r²SCAN+rVV10 is typically 25 to 35% too narrow, by our tests."], "structure": {"cell": {"a": 15.393, "b": 4.795, "c": 11.69, "beta": 119.18}, "sites": [["Fr", "2a", 0, 0, 0], ["In", "4i", 0.2015, 0, 0.7875], ["In", "4i", 0.4036, 0, 0.5987], ["Br", "2c", 0, 0, 0.5], ["Br", "4i", 0.2087, 0, 0.3302], ["Br", "4i", 0.3781, 0, 0.1076]], "relaxed_in": "r²SCAN+rVV10", "starting_structure": "a guess, made by putting other elements into another crystal's structure, with its cell estimated from like compounds, by learned potentials and a fit to DFT's volumes"}, "values": {"filled_shells": {"In 5s": {"electrons_per_atom": 1.9, "centre_eV": -2.86, "lower_mark_eV": -4.9, "upper_mark_eV": -0.5}, "In 5p": {"electrons_per_atom": 0.9, "centre_eV": null, "lower_mark_eV": null, "upper_mark_eV": -1.8}, "Br 4p": {"electrons_per_atom": 5.4, "centre_eV": -2.78, "lower_mark_eV": -4.4, "upper_mark_eV": -1.2}}, "shares_within_0.3_eV_of_the_valence_band_top_percent": {"Br 4p": 48, "In 5s": 47, "In 5p": 3, "the rest": 2}, "shares_within_0.3_eV_of_the_conduction_band_bottom_percent": {"In 5p": 79, "Br 4p": 4, "In 5s": 2, "the rest": 15}, "shares_of_the_highest_filled_state_percent": {"In 5s": 49, "Br 4p": 48, "the rest": 2}, "shares_of_the_lowest_empty_state_percent": {"In 5p": 84, "Br 4p": 2, "In 5s": 1, "the rest": 13}}, "ground_state": {"method": "r²SCAN+rVV10", "program": "our DFT code", "energy_above_hull_meV_per_atom": 88, "magnetic_order": "none"}, "notes_on_the_results": {"notes": ["Part of In 5p lies far down, among the s bands, which pull its lower mark down to −15.0 eV, and can pull its centre too, which comes out at −4.55 eV, so neither is given as a value."]}, "run_times": {"this_property": ["Our DFT code, r²SCAN+rVV10 single point with density of states (10 atoms, 6×6×6 k-mesh, 13×13×13 k-mesh for the density of states): 2.7 min on 16 vCPUs (Intel Xeon)."]}}